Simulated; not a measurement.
{"series": "Wet etching by HF with H₃O⁺, with 3 further water molecules: SiF–OSi(OH)₃, with F or OSi(OH)₃ on the centre", "what_changes": "the number of OSi(OH)₃ groups on the centre", "about": "These values are gathered from the members' own records, and the series may have further members that aren't given here. A pair of members is compared in the methods that have both. The methods disagree on it if two put it in opposite orders, each by more than any stated margin, and it's otherwise too close to tell if one is within that margin. Signs are counted likewise. A percentage is null where the mean size is within the margin. Agreement between methods doesn't show that they're right.", "quantities": [{"quantity": "the free-energy barrier at 25 °C, in kJ/mol, as the largest rise from the separate reactants, their complex or an intermediate", "methods_and_checks": ["Each cluster is a free molecule, whose name gives the bond that breaks after a dash, or as atoms 1 and 2 of its SMILES, and one step's rate isn't a film's etch rate. The functionals' values are def2-TZVPD single points by PySCF 2.15.1, in SMD water unless another continuum is named, on B3LYP-D4's structures, which a learned potential proposed, and with B3LYP-D4's vibrations. Any CCSD(T) is Psi4 1.11's DLPNO, with MP2's correction to the basis limit and ωB97M-V's solvation. The separate reactants are the cluster alone, and the etchant with its waters, each at 1 mol/L but for water, which is pure. Every method's barrier is along the path whose top is the lowest found by ωB97M-V, though it may start from a minimum beside that path, and every method's highest free energy is on that same path, which needn't be the lowest by the other methods. These calculations missed their check against measurements. ωB97M-V's barriers are 13 kJ/mol (17%) off on average for molecules in water, and order 49 of 53 clearly different pairs rightly, but its differences are about as far off as the measured ones are large. Against films' etch rates it's 27 kJ/mol (30%) off for Si, Ge and their compounds, and 44 (54%) too low for metals' oxides. It orders only 24 of 35 clear pairs of films rightly, and wrongly makes nitride faster than silica in dilute HF, and Ge slower than Si in H₂O₂.", "The etchant's parts start together, and the cost of bringing them together from a dilute bath is left out."], "members": [{"member": "SiF₃–OSi(OH)₃", "note": "Associative. Its zero leaves out the coming together of HF and H₃O⁺ from a dilute bath, whose free energy is +21 kJ/mol by ωB97M-V at 1 mol/L, from three waters round each.", "ωB97M-V": 38.9, "PBE0-D3(BJ)": 47.1, "r²SCAN-D4": 39.4, "LC-ωPBE-D3(BJ)": 44.4, "CCSD(T)": 50.3, "ωB97M-V in C-PCM": 57.9}, {"member": "Si(OSi(OH)₃)F₂–OSi(OH)₃", "note": "Associative. Its zero leaves out the coming together of HF and H₃O⁺ from a dilute bath, whose free energy is +21 kJ/mol by ωB97M-V at 1 mol/L, from three waters round each.", "ωB97M-V": 46.8, "PBE0-D3(BJ)": 47.6, "r²SCAN-D4": 42.8, "LC-ωPBE-D3(BJ)": 52.1, "ωB97M-V in C-PCM": 53.8}, {"member": "Si(OSi(OH)₃)₂F–OSi(OH)₃", "note": "Associative. Its zero leaves out the coming together of HF and H₃O⁺ from a dilute bath, whose free energy is +21 kJ/mol by ωB97M-V at 1 mol/L, from three waters round each.", "ωB97M-V": 67.8, "PBE0-D3(BJ)": 67.8, "r²SCAN-D4": 63.3, "LC-ωPBE-D3(BJ)": 71.6, "ωB97M-V in C-PCM": 77.2}], "agreement": {"margin": 4.0, "all methods": {"on_each_member's_sign": {"agree": 3, "disagree": 0}, "on_each_pair's_order": {"agree": 2, "disagree": 1}}, "PBE0-D3(BJ) against ωB97M-V": {"on_each_member's_sign": {"agree": 3, "disagree": 0}, "on_each_pair's_order": {"agree": 2, "disagree": 0, "too_close_to_tell": 1}, "mean_difference": 3.0, "mean_absolute_difference_as_percent_of_the_mean_size": 5.9, "mean_absolute_difference_in_changes_between_members_as_percent_of_their_mean_size": 28.4}, "r²SCAN-D4 against ωB97M-V": {"on_each_member's_sign": {"agree": 3, "disagree": 0}, "on_each_pair's_order": {"agree": 2, "disagree": 0, "too_close_to_tell": 1}, "mean_difference": -2.67, "mean_absolute_difference_as_percent_of_the_mean_size": 5.9, "mean_absolute_difference_in_changes_between_members_as_percent_of_their_mean_size": 17.3}, "LC-ωPBE-D3(BJ) against ωB97M-V": {"on_each_member's_sign": {"agree": 3, "disagree": 0}, "on_each_pair's_order": {"agree": 3, "disagree": 0}, "mean_difference": 4.87, "mean_absolute_difference_as_percent_of_the_mean_size": 9.5, "mean_absolute_difference_in_changes_between_members_as_percent_of_their_mean_size": 5.9}, "ωB97M-V in C-PCM against ωB97M-V": {"on_each_member's_sign": {"agree": 3, "disagree": 0}, "on_each_pair's_order": {"agree": 2, "disagree": 1}, "mean_difference": 11.8, "mean_absolute_difference_as_percent_of_the_mean_size": 23.1, "mean_absolute_difference_in_changes_between_members_as_percent_of_their_mean_size": 41.5}}}, {"quantity": "the path's highest free energy above the separate reactants at 25 °C, in kJ/mol", "methods_and_checks": ["Each cluster is a free molecule, whose name gives the bond that breaks after a dash, or as atoms 1 and 2 of its SMILES, and one step's rate isn't a film's etch rate. The functionals' values are def2-TZVPD single points by PySCF 2.15.1, in SMD water unless another continuum is named, on B3LYP-D4's structures, which a learned potential proposed, and with B3LYP-D4's vibrations. Any CCSD(T) is Psi4 1.11's DLPNO, with MP2's correction to the basis limit and ωB97M-V's solvation. The separate reactants are the cluster alone, and the etchant with its waters, each at 1 mol/L but for water, which is pure. Every method's barrier is along the path whose top is the lowest found by ωB97M-V, though it may start from a minimum beside that path, and every method's highest free energy is on that same path, which needn't be the lowest by the other methods. These calculations missed their check against measurements. ωB97M-V's barriers are 13 kJ/mol (17%) off on average for molecules in water, and order 49 of 53 clearly different pairs rightly, but its differences are about as far off as the measured ones are large. Against films' etch rates it's 27 kJ/mol (30%) off for Si, Ge and their compounds, and 44 (54%) too low for metals' oxides. It orders only 24 of 35 clear pairs of films rightly, and wrongly makes nitride faster than silica in dilute HF, and Ge slower than Si in H₂O₂.", "The etchant's parts start together, and the cost of bringing them together from a dilute bath is left out."], "members": [{"member": "SiF₃–OSi(OH)₃", "ωB97M-V": 38.9, "PBE0-D3(BJ)": 47.1, "r²SCAN-D4": 39.4, "LC-ωPBE-D3(BJ)": 44.4, "CCSD(T)": 50.3, "ωB97M-V in C-PCM": 57.9}, {"member": "Si(OSi(OH)₃)F₂–OSi(OH)₃", "ωB97M-V": 46.8, "PBE0-D3(BJ)": 47.6, "r²SCAN-D4": 42.8, "LC-ωPBE-D3(BJ)": 52.1, "ωB97M-V in C-PCM": 53.8}, {"member": "Si(OSi(OH)₃)₂F–OSi(OH)₃", "ωB97M-V": 67.8, "PBE0-D3(BJ)": 67.8, "r²SCAN-D4": 63.3, "LC-ωPBE-D3(BJ)": 71.6, "ωB97M-V in C-PCM": 77.2}], "agreement": {"margin": 4.0, "all methods": {"on_each_member's_sign": {"agree": 3, "disagree": 0}, "on_each_pair's_order": {"agree": 2, "disagree": 1}}, "PBE0-D3(BJ) against ωB97M-V": {"on_each_member's_sign": {"agree": 3, "disagree": 0}, "on_each_pair's_order": {"agree": 2, "disagree": 0, "too_close_to_tell": 1}, "mean_difference": 3.0, "mean_absolute_difference_as_percent_of_the_mean_size": 5.9, "mean_absolute_difference_in_changes_between_members_as_percent_of_their_mean_size": 28.4}, "r²SCAN-D4 against ωB97M-V": {"on_each_member's_sign": {"agree": 3, "disagree": 0}, "on_each_pair's_order": {"agree": 2, "disagree": 0, "too_close_to_tell": 1}, "mean_difference": -2.67, "mean_absolute_difference_as_percent_of_the_mean_size": 5.9, "mean_absolute_difference_in_changes_between_members_as_percent_of_their_mean_size": 17.3}, "LC-ωPBE-D3(BJ) against ωB97M-V": {"on_each_member's_sign": {"agree": 3, "disagree": 0}, "on_each_pair's_order": {"agree": 3, "disagree": 0}, "mean_difference": 4.87, "mean_absolute_difference_as_percent_of_the_mean_size": 9.5, "mean_absolute_difference_in_changes_between_members_as_percent_of_their_mean_size": 5.9}, "ωB97M-V in C-PCM against ωB97M-V": {"on_each_member's_sign": {"agree": 3, "disagree": 0}, "on_each_pair's_order": {"agree": 2, "disagree": 1}, "mean_difference": 11.8, "mean_absolute_difference_as_percent_of_the_mean_size": 23.1, "mean_absolute_difference_in_changes_between_members_as_percent_of_their_mean_size": 41.5}}}]}